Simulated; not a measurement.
{"series": "N at the Σ19 (116)[1-10] symmetric tilt boundary of bcc metals", "what_changes": "the host", "about": "These values are gathered from the members' own records, and the series may have further members that aren't given here. A pair of members is compared in the methods that have both. The methods disagree on it if two put it in opposite orders, each by more than any stated margin, and it's otherwise too close to tell if one is within that margin. Signs are counted likewise. A percentage is null where the mean size is within the margin. Agreement between methods doesn't show that they're right.", "quantities": [{"quantity": "segregation energy, in eV: the guest's lowest form at the boundary less its lowest in the bulk, so negative where it's bound", "methods_and_checks": ["r²SCAN relaxations, from a learned potential's search, with the other methods as single points on those structures, scaled to their own lattices. They're at 0 K, with one guest in a small periodic cell. In our tests on 14 cases in metals, twice the area moved the lowest segregation energy by 0.04 eV on average (6% of the mean size, and at most 0.20 eV), and the change in the work of separation by 0.05 eV on average (5% of the mean size, and at most 0.39 eV). Harder searches on other potentials found a form over 0.05 eV lower, in the bulk or at the boundary, in none of 40 random cases, and on the faces in 1 of 40. This sort missed its lab check, of segregation energies in metals. Differences between guests' enthalpies in one metal were off by 0.43 eV, or 139% of their measured size. The median of three of our higher-energy boundaries stood for a polycrystal. Ours is the lowest site's energy at 0 K, while a measurement is made hot, and averages over many sites."], "members": [{"member": "Mo", "r²SCAN": -2.09, "PBEsol": -2.12, "RPBE": -1.89}, {"member": "W", "r²SCAN": -2.78, "PBEsol": -2.69, "RPBE": -2.57}], "agreement": {"margin": 0.05, "all methods": {"on_each_member's_sign": {"agree": 2, "disagree": 0}, "on_each_pair's_order": {"agree": 1, "disagree": 0}}, "PBEsol against r²SCAN": {"on_each_member's_sign": {"agree": 2, "disagree": 0}, "on_each_pair's_order": {"agree": 1, "disagree": 0}, "mean_difference": 0.03, "mean_absolute_difference_as_percent_of_the_mean_size": 2.5, "mean_absolute_difference_in_changes_between_members_as_percent_of_their_mean_size": 17.4}, "RPBE against r²SCAN": {"on_each_member's_sign": {"agree": 2, "disagree": 0}, "on_each_pair's_order": {"agree": 1, "disagree": 0}, "mean_difference": 0.205, "mean_absolute_difference_as_percent_of_the_mean_size": 8.4, "mean_absolute_difference_in_changes_between_members_as_percent_of_their_mean_size": 1.4}}}, {"quantity": "change in the ideal work of separation, in eV for each guest, when the boundary is parted into two free faces, with the guest in its lowest form on or just under either face", "methods_and_checks": ["r²SCAN relaxations, from a learned potential's search, with the other methods as single points on those structures, scaled to their own lattices. They're at 0 K, with one guest in a small periodic cell. In our tests on 14 cases in metals, twice the area moved the lowest segregation energy by 0.04 eV on average (6% of the mean size, and at most 0.20 eV), and the change in the work of separation by 0.05 eV on average (5% of the mean size, and at most 0.39 eV). Harder searches on other potentials found a form over 0.05 eV lower, in the bulk or at the boundary, in none of 40 random cases, and on the faces in 1 of 40. This sort passed its lab check, of the sign of a guest's effect on cohesion in metals. Most of those measurements are loose, and the size of the change is unchecked."], "members": [{"member": "Mo", "r²SCAN": -0.99, "PBEsol": -0.76, "RPBE": -1.04}, {"member": "W", "note": "In r²SCAN, on the faces, the cell without the guest is magnetic, which may be an artefact.", "r²SCAN": -1.1, "PBEsol": -1.07, "RPBE": -1.09}], "agreement": {"margin": 0.05, "all methods": {"on_each_member's_sign": {"agree": 2, "disagree": 0}, "on_each_pair's_order": {"agree": 0, "disagree": 0, "too_close_to_tell": 1}}, "PBEsol against r²SCAN": {"on_each_member's_sign": {"agree": 2, "disagree": 0}, "on_each_pair's_order": {"agree": 1, "disagree": 0}, "mean_difference": 0.13, "mean_absolute_difference_as_percent_of_the_mean_size": 12.4, "mean_absolute_difference_in_changes_between_members_as_percent_of_their_mean_size": 181.8}, "RPBE against r²SCAN": {"on_each_member's_sign": {"agree": 2, "disagree": 0}, "on_each_pair's_order": {"agree": 0, "disagree": 0, "too_close_to_tell": 1}, "mean_difference": -0.02, "mean_absolute_difference_as_percent_of_the_mean_size": 2.9, "mean_absolute_difference_in_changes_between_members_as_percent_of_their_mean_size": 54.5}}}]}